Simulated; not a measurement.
{"series": "Single impacts of H at 25 eV on monoclinic HfO₂(-111), along the normal, aimed at a point 0.1 Å from the highest atom of the first element in the host's formula", "what_changes": "the surface's ending or coverage, and with it the atoms at the aim", "about": "These values are gathered from the members' own records, and the series may have further members that aren't given here. A pair of members is compared in the methods that have both. The methods disagree on it if two put it in opposite orders, each by more than any stated margin, and it's otherwise too close to tell if one is within that margin. Signs are counted likewise. A percentage is null where the mean size is within the margin. Agreement between methods doesn't show that they're right.", "quantities": [{"quantity": "the share of its energy that the projectile takes away, in %", "methods_and_checks": ["Each value is from one trajectory of a neutral atom into a slab at rest, by Born–Oppenheimer dynamics in VASP in the functional that is named. It hasn't been checked against measurements. The periodic cells are small, which can change what leaves and the damage. Such cells were tested against much larger ones with Ar, on a learned potential. Where either cell lost an atom off its top, both lost as many in about 70%. The counts of broken bonds differed by 28% of their mean. Bonds are judged by distance."], "members": [{"member": "bare monoclinic HfO₂(-111)", "note": "In r²SCAN: The H is reflected, and keeps 24.43 eV (97.7% of its energy). Nothing else leaves within 71 fs. No bond is left broken or new.", "r²SCAN": 97.7, "PBEsol": 97.9, "RPBE": 97.8}, {"member": "fluorinated monoclinic HfO₂(-111), with 18.3 F per nm²", "note": "In r²SCAN: The H is reflected, and keeps 22.55 eV (90.2% of its energy). Nothing else leaves within 81 fs. No bond is left broken or new.", "r²SCAN": 90.2}]}, {"quantity": "the projectile's greatest depth beneath the top layer of Hf atoms, in Å", "methods_and_checks": ["Each value is from one trajectory of a neutral atom into a slab at rest, by Born–Oppenheimer dynamics in VASP in the functional that is named. It hasn't been checked against measurements. That layer's height is the one above which the slab at rest has about one such atom per 30 Å²."], "members": [{"member": "bare monoclinic HfO₂(-111)", "note": "Its highest Hf, which is bonded to 6 O, lies 0.3 Å above that layer, and its highest atom of any kind 1.2 Å.", "r²SCAN": -1.11, "PBEsol": -1.11, "RPBE": -1.14}, {"member": "fluorinated monoclinic HfO₂(-111), with 18.3 F per nm²", "note": "Its highest Hf, which is bonded to 3 O and 5 F, lies 0.3 Å above that layer, and its highest atom of any kind 2.1 Å.", "r²SCAN": -0.79}]}, {"quantity": "the greatest kinetic energy of any of the slab's atoms, in eV", "methods_and_checks": ["Each value is from one trajectory of a neutral atom into a slab at rest, by Born–Oppenheimer dynamics in VASP in the functional that is named. It hasn't been checked against measurements."], "members": [{"member": "bare monoclinic HfO₂(-111)", "r²SCAN": 0.55, "PBEsol": 0.55, "RPBE": 0.54}, {"member": "fluorinated monoclinic HfO₂(-111), with 18.3 F per nm²", "r²SCAN": 1.51}]}, {"quantity": "the potential energy at the step with the greatest force on the projectile, in eV", "methods_and_checks": ["Single points in VASP on structures from one r²SCAN trajectory for each member, counted from the slab at rest and the projectile far away. All the methods share those structures, and what an impact leaves is partly chance, so their agreement doesn't make a jump between members a trend. No such energy has been checked against a measurement."], "members": [{"member": "bare monoclinic HfO₂(-111)", "r²SCAN": 24.39, "r²SCAN+rVV10": 24.37, "PBEsol": 24.17, "RPBE": 24.68}, {"member": "fluorinated monoclinic HfO₂(-111), with 18.3 F per nm²", "r²SCAN": 11.68, "r²SCAN+rVV10": 11.65, "PBEsol": 11.54, "RPBE": 11.94}], "agreement": {"margin": 0.2, "all methods": {"on_each_member's_sign": {"agree": 2, "disagree": 0}, "on_each_pair's_order": {"agree": 1, "disagree": 0}}, "r²SCAN+rVV10 against r²SCAN": {"on_each_member's_sign": {"agree": 2, "disagree": 0}, "on_each_pair's_order": {"agree": 1, "disagree": 0}, "mean_difference": -0.025, "mean_absolute_difference_as_percent_of_the_mean_size": 0.1, "mean_absolute_difference_in_changes_between_members_as_percent_of_their_mean_size": 0.1}, "PBEsol against r²SCAN": {"on_each_member's_sign": {"agree": 2, "disagree": 0}, "on_each_pair's_order": {"agree": 1, "disagree": 0}, "mean_difference": -0.18, "mean_absolute_difference_as_percent_of_the_mean_size": 1.0, "mean_absolute_difference_in_changes_between_members_as_percent_of_their_mean_size": 0.6}, "RPBE against r²SCAN": {"on_each_member's_sign": {"agree": 2, "disagree": 0}, "on_each_pair's_order": {"agree": 1, "disagree": 0}, "mean_difference": 0.275, "mean_absolute_difference_as_percent_of_the_mean_size": 1.5, "mean_absolute_difference_in_changes_between_members_as_percent_of_their_mean_size": 0.2}}}]}